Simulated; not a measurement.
{"material": "P-3m1 CaZn₂As₂(0001) on F-43m BeSe(110)", "family": "junctions of semiconductors and insulators", "design": {"substrate": "BeSe", "film": "CaZn2As2", "fit": 1}, "method": "One abrupt interface between two stoichiometric slabs in vacuum, at 0 K, with the film strained to the substrate. Indices are on the axes of each space group's standard setting. Each crystal was relaxed beforehand in r²SCAN+rVV10 in VASP. The learned potential PET-MAD ranked its faces and endings, and with D3 chose the arrangement, and but for magnetic metals and some other magnets set the film's thinning and inner displacements and each slab's far face, which DFT holds as they are. r²SCAN+rVV10 in our DFT code (PAW, 480 eV, dipole correction) relaxed up to 6 Å on each side of the interface, and the same atoms of each slab alone, for up to three pairs of endings. The values are those of the pair with the highest work of separation less the cost of its two cuts, which is the potential's less what the bare slabs gain in DFT. Band edges are those of the unstrained bulk crystals in HSE06, plus any spin–orbit shift from r²SCAN in VASP, lined up by the atoms' potentials in each slab's middle, and followed to the interface along any field there.", "check_against_measurements": {"summary": "The valence offsets were compared with published measurements on 103 pairs, whatever face was measured, and the conduction offsets on 40, many of them derived from measured gaps. They were 0.91 and 0.93 eV off (root mean square). Half of the valence offsets were within 0.38 eV, but 19 missed by over 1 eV, and the worst by 3.9 eV. Sorted afterwards, those with a face that is said to be made neutral by a partly filled plane, or with a warning of a field, did no better than predicting no change, and those with a gap of over 6 eV were about 1.2 eV off. The work and the dipole are unchecked. About a fifth of the library was added after this comparison: most of its magnets, ordered alloys and semimetals, every crystal of over 24 atoms, and those with Pr, Nd or a noble gas.", "properties": {"valence offset": {"bar": "missed, with a mean error in a change of 0.92 eV, against a bar of 0.35 and 1.76 for predicting no change", "least_change_taken_as_resolved": "0.95 eV"}, "conduction offset": {"bar": "missed, with a mean error in a change of 0.70 eV, against a bar of 0.35 and 1.42 for predicting no change", "least_change_taken_as_resolved": "0.95 eV"}}}, "known_limit": "Our DFT code often warns that a k-mesh, which is shifted off Γ, lacks the crystal's symmetry. For 107 bulk crystals with that warning, the HSE06 gaps were within 0.1 eV of VASP's. Its effect on the slabs is untested.", "warnings": ["Nothing tests how far the two crystals would react in time, or whether this interface could be grown. Other faces, endings or oxygen contents can give very different values."], "substrate": {"formula": "BeSe", "space_group": "F-43m", "lattice_lengths_A": [5.156, 5.156, 5.156], "face": "(110)", "cells_in_the_ending": 1, "outer_planes_before_relaxing": "BeSe, BeSe at 1.8 Å", "on_the_relaxed_bare_face": "each element's outermost atom lies at a depth of 0.0 Å for Se and 0.5 Å for Be", "hse06_gap_eV": 3.34, "r2scan_rvv10_gap_without_spin_orbit_coupling_eV": 3.06, "spin_orbit_coupling_included": true, "bare_ionisation_energy_eV": 6.39, "bare_electron_affinity_eV": 3.05}, "film": {"formula": "CaZn2As2", "space_group": "P-3m1", "lattice_lengths_A": [4.134, 4.134, 6.963], "face": "(0001)", "cells_in_the_ending": 1, "outer_planes_before_relaxing": "Zn, As at 0.8 Å, Ca at 2.6 Å", "on_the_relaxed_bare_face": "each element's outermost atom lies at a depth of 0.0 Å for Zn, 0.4 Å for As and 2.3 Å for Ca", "note": "The lattice lengths are the unstrained crystal's, and the bare levels the strained film's.", "hse06_gap_eV": 1.21, "r2scan_rvv10_gap_without_spin_orbit_coupling_eV": 0.89, "spin_orbit_coupling_included": true, "bare_ionisation_energy_eV": 4.6, "bare_electron_affinity_eV": 3.39}, "fit": "5 cells of CaZn₂As₂(0001) on 4 of BeSe(110), with [1-100] along [1-10], in 75.2 Å² and 180 atoms; the film is strained by +1.8% and −0.2% in the plane and −0.3% along its normal", "values": {"valence_offset_eV": 1.5, "conduction_offset_eV": -0.62, "work_of_separation_J_per_m2": 0.44, "shortest_distance_across_A": 2.44, "interface_dipole_eV": -0.29, "alignment": "straddling (type I), with the lower conduction edge in CaZn₂As₂ and the higher valence edge in CaZn₂As₂"}, "standard_errors": {}, "definitions": {"valence_offset_eV": "The film's valence edge less the substrate's.", "conduction_offset_eV": "The film's conduction edge less the substrate's.", "work_of_separation_J_per_m2": "The energy to part the interface into two relaxed slabs, with the film still strained.", "shortest_distance_across_A": "The shortest distance between an atom of the substrate and one of the film.", "interface_dipole_eV": "How far joining raises the film's levels against the substrate's, from where a common vacuum level puts them."}, "search": ["the learned potential PET-MAD, with D3's dispersion, relaxed 32 placings, and has a work of separation of 0.52 J/m² for this one", "BeSe ends, before relaxing and in one cell of its face, in BeSe, BeSe at 1.8 Å", "CaZn₂As₂ ends, before relaxing and in one cell of its face, in Zn, As at 0.8 Å, Ca at 2.6 Å"], "other_endings": [], "bonding": "shortest distance across 2.44 Å (As–Be, the film's atom first); contacts within 1.17 times their covalent radii and 0.7 Å of both atoms' shortest: As–Be 2.7 per nm² at 2.44–2.46 Å, Zn–Se 5.3 per nm² at 2.50–2.81 Å", "structure": {"cell_A": [[-7.291, 0.0, 0.0], [-3.645, -10.311, 0.0], [0.0, 0.0, 57.6]], "symbols": "Be Se Be Se Be Se Be Se Be Se Be Se Be Se Be Se Be Se Be Se Be Se Be Se Be Se Be Se Be Se Be Se Be Se Be Se Be Se Be Se Be Se Be Se Be Se Be Se Be Se Be Se Be Se Be Se Be Se Be Se Be Se Be Se Be Se Be Se Be Se Be Se Be Se Be Se Be Se Be Se Zn As Ca As Zn Zn As Ca As Zn Zn As Ca As Zn Zn As Ca As Zn Zn As Ca As Zn Zn As Ca As Zn Zn As Ca As Zn Zn As Ca As Zn Zn As Ca As Zn Zn As Ca As Zn Zn As Ca As Zn Zn As Ca As Zn Zn As Ca As Zn Zn As Ca As Zn Zn As Ca As Zn Zn As Ca As Zn Zn As Ca As Zn Zn As Ca As Zn Zn As Ca As Zn Zn As Ca As Zn", "substrate_atoms": 80, "positions_from_the_learned_potential_A": [[-5.47, -2.95, 7.18], [-7.29, -3.95, 6.64], [-7.29, -5.14, 8.51], [-5.47, -1.28, 8.58], [-5.47, -2.58, 10.41], [-7.29, -3.88, 10.38], [-7.29, -5.16, 12.21], [-5.47, -1.29, 12.21], [-5.47, -2.58, 14.03], [-7.29, -3.87, 14.03], [-7.29, -5.16, 15.85], [-5.47, -1.29, 15.85], [-5.47, -2.58, 17.67], [-7.29, -3.87, 17.67], [-7.3, -5.16, 19.45], [-5.46, -1.29, 19.47], [-5.43, -2.62, 21.25], [-7.31, -3.84, 21.27], [-7.32, -5.46, 22.67], [-5.5, -1.33, 23.01], [-1.82, -2.95, 7.18], [-3.64, -3.95, 6.64], [-3.64, -5.14, 8.51], [-1.82, -1.28, 8.58], [-1.82, -2.58, 10.41], [-3.64, -3.88, 10.38], [-3.65, -5.16, 12.21], [-1.82, -1.29, 12.21], [-1.82, -2.58, 14.03], [-3.65, -3.87, 14.03], [-3.65, -5.16, 15.85], [-1.82, -1.29, 15.85], [-1.82, -2.58, 17.67], [-3.65, -3.87, 17.67], [-3.64, -5.15, 19.51], [-1.83, -1.27, 19.47], [-1.84, -2.55, 21.27], [-3.61, -3.86, 21.37], [-3.64, -5.09, 23.27], [-1.83, -1.34, 23.14], [-5.47, -8.1, 7.18], [-7.29, -9.1, 6.64], [-7.29, -10.3, 8.51], [-5.47, -6.44, 8.58], [-5.47, -7.74, 10.41], [-7.29, -9.03, 10.38], [-3.65, 0.0, 12.21], [-5.47, -6.44, 12.21], [-5.47, -7.73, 14.03], [-7.29, -9.02, 14.03], [-7.29, -10.31, 15.85], [-5.47, -6.44, 15.85], [-5.47, -7.73, 17.67], [-7.29, -9.02, 17.67], [-7.29, -10.28, 19.52], [-5.47, -6.44, 19.49], [-5.49, -7.75, 21.29], [-7.3, -9.03, 21.41], [-3.67, -0.1, 23.25], [-5.44, -6.4, 23.04], [-9.11, -8.1, 7.18], [-3.64, -9.1, 6.64], [-3.64, -10.3, 8.51], [-9.11, -6.44, 8.58], [-9.11, -7.74, 10.41], [-3.64, -9.03, 10.38], [-7.29, 0.0, 12.21], [-9.11, -6.44, 12.21], [-9.11, -7.73, 14.03], [-3.65, -9.02, 14.03], [-3.65, -10.31, 15.85], [-9.11, -6.44, 15.85], [-9.11, -7.73, 17.67], [-3.65, -9.02, 17.67], [-7.29, -0.01, 19.45], [-9.11, -6.45, 19.48], [-9.1, -7.73, 21.3], [-3.65, -8.99, 21.26], [-7.34, -0.29, 22.66], [-9.13, -6.51, 23.14], [-7.41, -6.2, 50.96], [-8.64, -4.14, 50.6], [-6.2, -4.13, 48.67], [-7.42, -6.2, 46.88], [-8.65, -4.14, 46.12], [-7.42, -6.2, 44.3], [-8.64, -4.14, 43.54], [-6.21, -4.14, 41.74], [-7.43, -6.2, 39.94], [-8.65, -4.14, 39.18], [-7.42, -6.2, 37.36], [-8.64, -4.14, 36.6], [-6.21, -4.14, 34.8], [-7.43, -6.2, 33.0], [-8.65, -4.14, 32.24], [-7.42, -6.2, 30.42], [-8.67, -4.13, 29.67], [-6.2, -4.13, 27.91], [-7.46, -6.14, 26.3], [-8.62, -4.09, 25.7], [-3.77, -8.26, 50.96], [-5.0, -6.2, 50.6], [-2.55, -6.2, 48.67], [-3.78, -8.26, 46.88], [-5.0, -6.2, 46.12], [-3.78, -8.26, 44.3], [-5.0, -6.2, 43.54], [-2.57, -6.2, 41.74], [-3.78, -8.26, 39.94], [-5.0, -6.2, 39.18], [-3.78, -8.26, 37.36], [-5.0, -6.2, 36.6], [-2.57, -6.2, 34.8], [-3.78, -8.26, 33.0], [-5.0, -6.2, 32.24], [-3.78, -8.26, 30.42], [-5.0, -6.2, 29.68], [-2.62, -6.24, 27.88], [-3.79, -8.33, 26.07], [-5.13, -6.37, 25.52], [-7.41, -2.07, 50.96], [-1.35, -0.01, 50.6], [-6.2, -0.01, 48.67], [-7.42, -2.08, 46.88], [-1.36, -0.01, 46.12], [-7.42, -2.08, 44.3], [-1.35, -0.01, 43.54], [-6.21, -0.01, 41.74], [-7.43, -2.07, 39.94], [-1.36, -0.01, 39.18], [-7.42, -2.08, 37.36], [-1.35, -0.01, 36.6], [-6.21, -0.01, 34.8], [-7.43, -2.07, 33.0], [-1.36, -0.01, 32.24], [-7.42, -2.08, 30.42], [-1.36, -0.02, 29.67], [-9.85, -10.3, 27.85], [-7.42, -2.09, 26.3], [-1.35, -0.08, 25.56], [-3.77, -0.01, 50.96], [-8.64, -8.26, 50.6], [-6.2, -8.26, 48.67], [-3.78, -0.01, 46.88], [-8.65, -8.26, 46.12], [-3.78, -0.01, 44.3], [-8.64, -8.26, 43.54], [-6.21, -8.26, 41.74], [-3.78, -0.01, 39.94], [-8.65, -8.26, 39.18], [-3.78, -0.01, 37.36], [-8.64, -8.26, 36.6], [-6.21, -8.26, 34.8], [-3.78, -0.01, 33.0], [-8.65, -8.26, 32.24], [-3.78, -0.01, 30.42], [-8.65, -8.27, 29.68], [-6.24, -8.27, 27.85], [-7.48, -10.17, 25.7], [-8.74, -8.0, 25.32], [-3.77, -4.14, 50.96], [-5.0, -2.07, 50.6], [-2.55, -2.07, 48.67], [-3.78, -4.14, 46.88], [-5.0, -2.07, 46.12], [-3.78, -4.14, 44.3], [-5.0, -2.07, 43.54], [-2.57, -2.07, 41.74], [-3.78, -4.14, 39.94], [-5.0, -2.07, 39.18], [-3.78, -4.14, 37.36], [-5.0, -2.07, 36.6], [-2.57, -2.07, 34.8], [-3.78, -4.14, 33.0], [-5.0, -2.07, 32.24], [-3.78, -4.14, 30.42], [-4.99, -2.07, 29.66], [-2.61, -2.04, 27.82], [-3.78, -4.2, 25.55], [-5.1, -2.08, 25.36]], "relaxed_positions_A": [[-5.47, -2.95, 7.18], [-7.29, -3.95, 6.64], [-7.29, -5.14, 8.51], [-5.47, -1.28, 8.58], [-5.47, -2.58, 10.41], [-7.29, -3.88, 10.38], [-7.29, -5.16, 12.21], [-5.47, -1.29, 12.21], [-5.47, -2.58, 14.03], [-7.29, -3.87, 14.03], [-7.29, -5.16, 15.85], [-5.47, -1.29, 15.85], [-5.47, -2.58, 17.67], [-7.29, -3.87, 17.67], [-7.3, -5.17, 19.46], [-5.46, -1.29, 19.48], [-5.44, -2.62, 21.27], [-7.31, -3.85, 21.28], [-7.32, -5.46, 22.72], [-5.5, -1.32, 23.03], [-1.82, -2.95, 7.18], [-3.64, -3.95, 6.64], [-3.64, -5.14, 8.51], [-1.82, -1.28, 8.58], [-1.82, -2.58, 10.41], [-3.64, -3.88, 10.38], [-3.65, -5.16, 12.21], [-1.82, -1.29, 12.21], [-1.82, -2.58, 14.03], [-3.65, -3.87, 14.03], [-3.65, -5.16, 15.85], [-1.82, -1.29, 15.85], [-1.82, -2.58, 17.67], [-3.65, -3.87, 17.67], [-3.64, -5.15, 19.52], [-1.83, -1.28, 19.47], [-1.84, -2.56, 21.28], [-3.62, -3.87, 21.37], [-3.64, -5.11, 23.28], [-1.84, -1.35, 23.14], [-5.47, -8.1, 7.18], [-7.29, -9.1, 6.64], [-7.29, -10.3, 8.51], [-5.47, -6.44, 8.58], [-5.47, -7.74, 10.41], [-7.29, -9.03, 10.38], [-3.65, 0.0, 12.21], [-5.47, -6.44, 12.21], [-5.47, -7.73, 14.03], [-7.29, -9.02, 14.03], [-7.29, -10.31, 15.85], [-5.47, -6.44, 15.85], [-5.47, -7.73, 17.67], [-7.29, -9.02, 17.67], [-7.29, -10.29, 19.53], [-5.47, -6.45, 19.49], [-5.49, -7.75, 21.3], [-7.3, -9.03, 21.41], [-3.66, -0.11, 23.27], [-5.45, -6.42, 23.06], [-9.11, -8.1, 7.18], [-3.64, -9.1, 6.64], [-3.64, -10.3, 8.51], [-9.11, -6.44, 8.58], [-9.11, -7.74, 10.41], [-3.64, -9.03, 10.38], [-7.29, 0.0, 12.21], [-9.11, -6.44, 12.21], [-9.11, -7.73, 14.03], [-3.65, -9.02, 14.03], [-3.65, -10.31, 15.85], [-9.11, -6.44, 15.85], [-9.11, -7.73, 17.67], [-3.65, -9.02, 17.67], [-7.29, -0.01, 19.46], [-9.11, -6.45, 19.48], [-9.1, -7.73, 21.31], [-3.65, -8.99, 21.27], [-7.34, -0.28, 22.7], [-9.14, -6.51, 23.15], [-7.42, -6.2, 50.99], [-8.65, -4.13, 50.63], [-6.21, -4.13, 48.69], [-7.43, -6.2, 46.9], [-8.66, -4.13, 46.14], [-7.43, -6.2, 44.32], [-8.65, -4.13, 43.56], [-6.22, -4.13, 41.76], [-7.43, -6.19, 39.97], [-8.66, -4.13, 39.2], [-7.43, -6.2, 37.38], [-8.65, -4.13, 36.62], [-6.22, -4.13, 34.82], [-7.43, -6.19, 33.03], [-8.66, -4.13, 32.26], [-7.43, -6.2, 30.44], [-8.67, -4.13, 29.68], [-6.2, -4.13, 27.95], [-7.45, -6.14, 26.3], [-8.61, -4.09, 25.71], [-3.77, -8.26, 50.99], [-5.0, -6.2, 50.63], [-2.56, -6.19, 48.69], [-3.78, -8.26, 46.9], [-5.01, -6.19, 46.14], [-3.78, -8.26, 44.32], [-5.01, -6.19, 43.56], [-2.57, -6.19, 41.76], [-3.79, -8.26, 39.97], [-5.01, -6.19, 39.2], [-3.78, -8.26, 37.38], [-5.01, -6.19, 36.62], [-2.57, -6.19, 34.82], [-3.79, -8.26, 33.03], [-5.01, -6.19, 32.26], [-3.78, -8.26, 30.44], [-5.0, -6.2, 29.69], [-2.61, -6.24, 27.91], [-3.79, -8.32, 26.06], [-5.12, -6.34, 25.55], [-7.42, -2.07, 50.99], [-1.36, -0.01, 50.63], [-6.21, -0.01, 48.69], [-7.43, -2.07, 46.9], [-1.36, -0.01, 46.14], [-7.43, -2.07, 44.32], [-1.36, -0.01, 43.56], [-6.22, -0.01, 41.76], [-7.43, -2.07, 39.97], [-1.36, -0.01, 39.2], [-7.43, -2.07, 37.38], [-1.36, -0.01, 36.62], [-6.22, -0.01, 34.82], [-7.43, -2.07, 33.03], [-1.36, -0.01, 32.26], [-7.43, -2.07, 30.44], [-1.36, -0.01, 29.68], [-9.85, -10.3, 27.89], [-7.42, -2.08, 26.29], [-1.34, -0.07, 25.59], [-3.77, -0.01, 50.99], [-8.65, -8.26, 50.63], [-6.21, -8.25, 48.69], [-3.78, -0.01, 46.9], [-8.66, -8.26, 46.14], [-3.78, -0.01, 44.32], [-8.65, -8.26, 43.56], [-6.22, -8.26, 41.76], [-3.79, -0.01, 39.97], [-8.66, -8.26, 39.2], [-3.78, -0.01, 37.38], [-8.65, -8.26, 36.62], [-6.22, -8.26, 34.82], [-3.79, -0.01, 33.03], [-8.66, -8.26, 32.26], [-3.78, -0.01, 30.44], [-8.65, -8.26, 29.69], [-6.23, -8.26, 27.89], [-7.47, -10.17, 25.71], [-8.73, -8.01, 25.35], [-3.77, -4.13, 50.99], [-5.0, -2.07, 50.63], [-2.56, -2.07, 48.69], [-3.78, -4.13, 46.9], [-5.01, -2.07, 46.14], [-3.78, -4.13, 44.32], [-5.01, -2.07, 43.56], [-2.57, -2.07, 41.76], [-3.79, -4.13, 39.97], [-5.01, -2.07, 39.2], [-3.78, -4.13, 37.38], [-5.01, -2.07, 36.62], [-2.57, -2.07, 34.82], [-3.79, -4.13, 33.03], [-5.01, -2.07, 32.26], [-3.78, -4.13, 30.44], [-4.99, -2.07, 29.67], [-2.6, -2.04, 27.87], [-3.77, -4.18, 25.53], [-5.1, -2.08, 25.38]], "largest_force_eV_per_A": 0.05}, "run_times": ["structure search with the learned potential PET-MAD and D3 (180 atoms): 333 s on 16 vCPUs (AMD EPYC).", "r²SCAN+rVV10 potentials and edges of a bulk crystal in our DFT code, 2 runs (2 to 5 atoms): 5 to 8 s each on 16 vCPUs (Intel Xeon).", "HSE06 band edges of a bulk crystal in our DFT code, 2 runs (2 to 5 atoms): 9 to 12 s each on 16 vCPUs (AMD EPYC, Intel Xeon).", "r²SCAN+rVV10 relaxation of a slab in our DFT code, 3 runs (80 to 180 atoms): 63 to 464 s each on 16 vCPUs (Intel Xeon).", "r²SCAN+rVV10 single point of a slab in our DFT code, 3 runs (80 to 180 atoms): 40 to 528 s each on 16 vCPUs (Intel Xeon)."]}